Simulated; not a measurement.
{"formula": "V2Se9", "space_group": "C2/c", "property": "magnetic ordering temperature, exchange couplings and magnons", "method": {"name": "r²SCAN linear response, with a classical Monte Carlo", "program": "The DFT code and UppASD 6.0.2"}, "notes": ["The spins are turned slightly, with all the electrons free to relax, and the energy is mapped on E = −Σ J e·e over pairs of unit vectors, so a positive J favours parallel spins.", "The magnons are from linear spin-wave theory without anisotropy.", "The Curie–Weiss temperature is much rougher than an ordering temperature, and can have the wrong sign where couplings compete.", "A coupling's neighbours are the number of such pairs that an atom of its first site has, on average.", "With the same couplings, quantum spins S would have mean-field and Curie–Weiss temperatures (S + 1)/S times as large as these classical ones.", "The remaining notes are on the crystal's structure and ground state.", "Without a U, the gap in r²SCAN+rVV10 of a compound with moments on an open d shell can be several times too narrow.", "r²SCAN+rVV10 can choose the wrong magnetic order, or give one to a crystal that really has none."], "values": {"neel_temperature_K": 33, "mean_field_temperature_K": 498, "curie_weiss_temperature_K": -473, "model_keeps_the_order": true, "magnon_bandwidth_meV": 113, "fastest_magnon_speed_km_per_s": 59, "slowest_magnon_speed_km_per_s": 14, "mean_spins_by_hirshfeld_partitioning_μB": {"V": 1.06}, "chief_couplings": [{"pair": "V–V", "distance_Å": 2.94, "neighbours": 1, "spins": "opposed", "J_meV": -121.5}, {"pair": "V–V", "distance_Å": 3.61, "neighbours": 1, "spins": "parallel", "J_meV": 5.9}, {"pair": "V–V", "distance_Å": 8.21, "neighbours": 2, "spins": "opposed", "J_meV": -0.8}, {"pair": "V–V", "distance_Å": 8.21, "neighbours": 2, "spins": "opposed", "J_meV": 0.0}, {"pair": "V–V", "distance_Å": 8.31, "neighbours": 1, "spins": "opposed", "J_meV": -2.5}]}, "structure": {"cell": {"a": 10.705, "b": 12.461, "c": 8.146, "beta": 94.73}, "sites": [["V", "8f", 0.126, 0.2328, 0.4117], ["Se", "4e", 0, 0.0852, 0.25], ["Se", "8f", 0.0599, 0.1512, 0.9609], ["Se", "8f", 0.1011, 0.3109, 0.1093], ["Se", "8f", 0.1658, 0.341, 0.676], ["Se", "8f", 0.2396, 0.4139, 0.4441]], "relaxed_in": "r²SCAN+rVV10", "starting_structure": "a guess, made by putting other elements into another crystal's structure, and relaxing or resizing it with learned potentials"}, "ground_state": {"method": "r²SCAN+rVV10", "program": "dft", "energy_above_hull_meV_per_atom": 0, "magnetic_order": "antiferromagnetic"}, "notes_on_the_results": {"notes": ["In this calculation it is an insulator. The spins of V are given the atoms' own moments, by Hirshfeld's partitioning, since the DFT code's figure for the moment that turns with each is much smaller, or of the other sign. The magnons depend on that choice, and are rough.", "All of one atom's couplings add up to: V +129 meV. In such a sum each counts as positive where it favours this order. The model fades them out between 7 and 14 Å, and each sum is of the faded ones, though the chief couplings are given whole. In the model, parallel spins lie 125 meV per spin above this order, with the structure held.", "In the model this order is stable against every small turn, so no spiral, canting or other order lies lower.", "The response is on a k-mesh of 30 points, with a smearing of 0.05 eV.", "The remaining notes are on the crystal's structure and ground state.", "The crystal's relaxation began in space group P-1 with 22 atoms in the primitive cell, and ended within 0.03 Å of the higher symmetry of space group C2/c."]}, "run_times": {"this_property": ["r²SCAN single point (44 atoms, 18 k-points, spin-polarised, light settings): 22 s on 16 vCPUs (AMD EPYC).", "r²SCAN single point with exchange couplings (44 atoms, 30 k-points, spin-polarised): 3.3 min on 60 vCPUs (Intel Xeon).", "UppASD, classical Heisenberg Monte Carlo temperature scan with the model's ground state and spin waves (8 spins and 368 couplings per cell, supercells of some thousands of spins): 2.4 min on 2 vCPUs (AMD EPYC).", "Together these used 3.5 vCPU-hours."]}}